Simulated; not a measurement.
{"series": "Diffusion of H along the (10-13)[1-210] symmetric tilt boundary of metals", "what_changes": "the host", "about": "These values are gathered from the members' own records, and the series may have further members that aren't given here. A pair of members is compared in the methods that have both. The methods disagree on it if two put it in opposite orders, each by more than any stated margin, and it's otherwise too close to tell if one is within that margin. Signs are counted likewise. A percentage is null where the mean size is within the margin. Agreement between methods doesn't show that they're right.", "quantities": [{"quantity": "activation energy in the easiest direction, in eV", "methods_and_checks": [{"for": ["Co (hcp)"], "about": "Each activation energy counts from the lowest state in its own cell, so a boundary that binds the mover can have a higher one than the crystal and still carry more. H, B, C, N and O were made to travel only as interstitials. This sort missed its lab check, of activation energies in metals. Differences between guests in one metal were off by 0.41 eV, or 148% of their measured size. Differences between metals' self-diffusion were off by 0.50 eV, or 54% of their measured size. Most guests' measurements are of the triple product, which includes segregation, and were compared with the route's top over the guest in the perfect crystal. The median of three of our higher-energy boundaries stood for a polycrystal. Each was taken in its easiest direction, though a real polycrystal needs the harder ones too."}, {"for": ["Ru (hcp)"], "about": "r²SCAN forms and saddles in the DFT code, from a learned potential's search, with the other methods as single points on those structures, scaled to their own lattices. They're at 0 K, with one defect in a small periodic cell. Each activation energy counts from the lowest state in its own cell, so a boundary that binds the mover can have a higher one than the crystal and still carry more. H, B, C, N and O were made to travel only as interstitials. This sort missed its lab check, of activation energies in metals. Differences between guests in one metal were off by 0.41 eV, or 148% of their measured size. Differences between metals' self-diffusion were off by 0.50 eV, or 54% of their measured size. Most guests' measurements are of the triple product, which includes segregation, and were compared with the route's top over the guest in the perfect crystal. The median of three of our higher-energy boundaries stood for a polycrystal. Each was taken in its easiest direction, though a real polycrystal needs the harder ones too."}], "members": [{"member": "Co (hcp)"}, {"member": "Ru (hcp)", "r²SCAN": 0.36, "PBEsol": 0.5, "RPBE": 0.37}]}, {"quantity": "segregation energy of the lowest state, in eV (negative where it's bound)", "methods_and_checks": [{"for": ["Co (hcp)"], "about": "Each activation energy counts from the lowest state in its own cell, so a boundary that binds the mover can have a higher one than the crystal and still carry more. H, B, C, N and O were made to travel only as interstitials. This sort missed its lab check, of activation energies in metals. Differences between guests in one metal were off by 0.41 eV, or 148% of their measured size. Differences between metals' self-diffusion were off by 0.50 eV, or 54% of their measured size. Most guests' measurements are of the triple product, which includes segregation, and were compared with the route's top over the guest in the perfect crystal. The median of three of our higher-energy boundaries stood for a polycrystal. Each was taken in its easiest direction, though a real polycrystal needs the harder ones too."}, {"for": ["Ru (hcp)"], "about": "r²SCAN forms and saddles in the DFT code, from a learned potential's search, with the other methods as single points on those structures, scaled to their own lattices. They're at 0 K, with one defect in a small periodic cell. Each activation energy counts from the lowest state in its own cell, so a boundary that binds the mover can have a higher one than the crystal and still carry more. H, B, C, N and O were made to travel only as interstitials. This sort missed its lab check, of activation energies in metals. Differences between guests in one metal were off by 0.41 eV, or 148% of their measured size. Differences between metals' self-diffusion were off by 0.50 eV, or 54% of their measured size. Most guests' measurements are of the triple product, which includes segregation, and were compared with the route's top over the guest in the perfect crystal. The median of three of our higher-energy boundaries stood for a polycrystal. Each was taken in its easiest direction, though a real polycrystal needs the harder ones too."}], "members": [{"member": "Co (hcp)"}, {"member": "Ru (hcp)", "r²SCAN": -0.24, "PBEsol": -0.26, "RPBE": -0.22}]}, {"quantity": "activation energy in the easiest direction less the perfect crystal's, in eV", "methods_and_checks": [{"for": ["Co (hcp)"], "about": "Each activation energy counts from the lowest state in its own cell, so a boundary that binds the mover can have a higher one than the crystal and still carry more. H, B, C, N and O were made to travel only as interstitials. This sort missed its lab check, of activation energies in metals. Differences between guests in one metal were off by 0.41 eV, or 148% of their measured size. Differences between metals' self-diffusion were off by 0.50 eV, or 54% of their measured size. Most guests' measurements are of the triple product, which includes segregation, and were compared with the route's top over the guest in the perfect crystal. The median of three of our higher-energy boundaries stood for a polycrystal. Each was taken in its easiest direction, though a real polycrystal needs the harder ones too."}, {"for": ["Ru (hcp)"], "about": "r²SCAN forms and saddles in the DFT code, from a learned potential's search, with the other methods as single points on those structures, scaled to their own lattices. They're at 0 K, with one defect in a small periodic cell. Each activation energy counts from the lowest state in its own cell, so a boundary that binds the mover can have a higher one than the crystal and still carry more. H, B, C, N and O were made to travel only as interstitials. This sort missed its lab check, of activation energies in metals. Differences between guests in one metal were off by 0.41 eV, or 148% of their measured size. Differences between metals' self-diffusion were off by 0.50 eV, or 54% of their measured size. Most guests' measurements are of the triple product, which includes segregation, and were compared with the route's top over the guest in the perfect crystal. The median of three of our higher-energy boundaries stood for a polycrystal. Each was taken in its easiest direction, though a real polycrystal needs the harder ones too."}], "members": [{"member": "Co (hcp)"}, {"member": "Ru (hcp)", "r²SCAN": -0.16, "PBEsol": -0.08, "RPBE": -0.13}]}, {"quantity": "activation energy of that mover's dilute flux in the easiest direction less the perfect crystal's, in eV (with the segregation energy counted)", "methods_and_checks": [{"for": ["Co (hcp)"], "about": "Each activation energy counts from the lowest state in its own cell, so a boundary that binds the mover can have a higher one than the crystal and still carry more. H, B, C, N and O were made to travel only as interstitials. This sort missed its lab check, of activation energies in metals. Differences between guests in one metal were off by 0.41 eV, or 148% of their measured size. Differences between metals' self-diffusion were off by 0.50 eV, or 54% of their measured size. Most guests' measurements are of the triple product, which includes segregation, and were compared with the route's top over the guest in the perfect crystal. The median of three of our higher-energy boundaries stood for a polycrystal. Each was taken in its easiest direction, though a real polycrystal needs the harder ones too."}, {"for": ["Ru (hcp)"], "about": "r²SCAN forms and saddles in the DFT code, from a learned potential's search, with the other methods as single points on those structures, scaled to their own lattices. They're at 0 K, with one defect in a small periodic cell. Each activation energy counts from the lowest state in its own cell, so a boundary that binds the mover can have a higher one than the crystal and still carry more. H, B, C, N and O were made to travel only as interstitials. This sort missed its lab check, of activation energies in metals. Differences between guests in one metal were off by 0.41 eV, or 148% of their measured size. Differences between metals' self-diffusion were off by 0.50 eV, or 54% of their measured size. Most guests' measurements are of the triple product, which includes segregation, and were compared with the route's top over the guest in the perfect crystal. The median of three of our higher-energy boundaries stood for a polycrystal. Each was taken in its easiest direction, though a real polycrystal needs the harder ones too."}], "members": [{"member": "Co (hcp)"}, {"member": "Ru (hcp)", "r²SCAN": -0.4, "PBEsol": -0.35, "RPBE": -0.35}]}]}